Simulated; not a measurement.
{"series": "Covers on the 1.08 nm (0001) film of Os (hcp)", "what_changes": "the element on its upper face, at 7.7 atoms per nm²", "about": "These values are gathered from the members' own records, and the series may have further members that aren't given here. A pair of members is compared in the methods that have both. The methods disagree on it if two put it in opposite orders, each by more than any stated margin, and it's otherwise too close to tell if one is within that margin. Signs are counted likewise. A percentage is null where the mean size is within the margin. Agreement between methods doesn't show that they're right.", "quantities": [{"quantity": "the change in the ballistic conductance along [11-20], in % of the bare film's", "methods_and_checks": ["Plane-wave DFT in VASP, for perfect, free-standing cuts through the crystal, relaxed in r²SCAN, and scaled to each other method's lattice. The cover has one atom in every 2 repeats of the bare film, or 7.7 per nm². It's perfectly ordered, so it changes the bands but scatters nothing. Its atoms lie 2.7 Å apart, in rows that are 4.7 Å apart and run at 60° to [11-20] and 30° to [1-100]. PBEsol+SOC has spin–orbit coupling. Sizes are nominal. The ballistic conductance counts the open channels at 300 K, and isn't a resistivity. It hasn't been checked against measurements."], "members": [{"member": "Cl", "note": "Cl atoms this close in their rows probably repel one another, so they bind more weakly than in a sparser cover, and their overlap may be much of the change in conductance.", "r²SCAN": -30.0, "PBEsol": -32.0, "RPBE": -30.0, "PBEsol+SOC": -31.0}, {"member": "F", "r²SCAN": -31.0, "PBEsol": -31.0, "RPBE": -30.0, "PBEsol+SOC": -32.0}, {"member": "H", "r²SCAN": -12.0, "PBEsol": -12.0, "RPBE": -12.0, "PBEsol+SOC": -14.0}, {"member": "N", "r²SCAN": -31.0, "PBEsol": -32.0, "RPBE": -31.0, "PBEsol+SOC": -32.0}, {"member": "O", "r²SCAN": -34.0, "PBEsol": -33.0, "RPBE": -33.0, "PBEsol+SOC": -33.0}], "agreement": {"margin": 3.0, "all methods": {"on_each_member's_sign": {"agree": 5, "disagree": 0}, "on_each_pair's_order": {"agree": 4, "disagree": 0, "too_close_to_tell": 6}}, "PBEsol against r²SCAN": {"on_each_member's_sign": {"agree": 5, "disagree": 0}, "on_each_pair's_order": {"agree": 4, "disagree": 0, "too_close_to_tell": 6}, "mean_difference": -0.4, "mean_absolute_difference_as_percent_of_the_mean_size": 2.9, "mean_absolute_difference_in_changes_between_members_as_percent_of_their_mean_size": 15.6}, "RPBE against r²SCAN": {"on_each_member's_sign": {"agree": 5, "disagree": 0}, "on_each_pair's_order": {"agree": 4, "disagree": 0, "too_close_to_tell": 6}, "mean_difference": 0.4, "mean_absolute_difference_as_percent_of_the_mean_size": 1.4, "mean_absolute_difference_in_changes_between_members_as_percent_of_their_mean_size": 6.7}, "PBEsol+SOC against r²SCAN": {"on_each_member's_sign": {"agree": 5, "disagree": 0}, "on_each_pair's_order": {"agree": 4, "disagree": 0, "too_close_to_tell": 6}, "mean_difference": -0.8, "mean_absolute_difference_as_percent_of_the_mean_size": 4.3, "mean_absolute_difference_in_changes_between_members_as_percent_of_their_mean_size": 13.3}}}, {"quantity": "the change in the ballistic conductance along [1-100], in % of the bare film's", "methods_and_checks": ["Plane-wave DFT in VASP, for perfect, free-standing cuts through the crystal, relaxed in r²SCAN, and scaled to each other method's lattice. The cover has one atom in every 2 repeats of the bare film, or 7.7 per nm². It's perfectly ordered, so it changes the bands but scatters nothing. Its atoms lie 2.7 Å apart, in rows that are 4.7 Å apart and run at 60° to [11-20] and 30° to [1-100]. PBEsol+SOC has spin–orbit coupling. Sizes are nominal. The ballistic conductance counts the open channels at 300 K, and isn't a resistivity. It hasn't been checked against measurements."], "members": [{"member": "Cl", "note": "Cl atoms this close in their rows probably repel one another, so they bind more weakly than in a sparser cover, and their overlap may be much of the change in conductance.", "r²SCAN": -22.0, "PBEsol": -23.0, "RPBE": -22.0, "PBEsol+SOC": -22.0}, {"member": "F", "r²SCAN": -19.0, "PBEsol": -19.0, "RPBE": -18.0, "PBEsol+SOC": -18.0}, {"member": "H", "r²SCAN": -8.0, "PBEsol": -8.0, "RPBE": -8.0, "PBEsol+SOC": -10.0}, {"member": "N", "r²SCAN": -22.0, "PBEsol": -23.0, "RPBE": -22.0, "PBEsol+SOC": -23.0}, {"member": "O", "r²SCAN": -24.0, "PBEsol": -24.0, "RPBE": -24.0, "PBEsol+SOC": -23.0}], "agreement": {"margin": 3.0, "all methods": {"on_each_member's_sign": {"agree": 5, "disagree": 0}, "on_each_pair's_order": {"agree": 5, "disagree": 0, "too_close_to_tell": 5}}, "PBEsol against r²SCAN": {"on_each_member's_sign": {"agree": 5, "disagree": 0}, "on_each_pair's_order": {"agree": 5, "disagree": 0, "too_close_to_tell": 5}, "mean_difference": -0.4, "mean_absolute_difference_as_percent_of_the_mean_size": 2.1, "mean_absolute_difference_in_changes_between_members_as_percent_of_their_mean_size": 8.6}, "RPBE against r²SCAN": {"on_each_member's_sign": {"agree": 5, "disagree": 0}, "on_each_pair's_order": {"agree": 5, "disagree": 0, "too_close_to_tell": 5}, "mean_difference": 0.2, "mean_absolute_difference_as_percent_of_the_mean_size": 1.1, "mean_absolute_difference_in_changes_between_members_as_percent_of_their_mean_size": 5.7}, "PBEsol+SOC against r²SCAN": {"on_each_member's_sign": {"agree": 5, "disagree": 0}, "on_each_pair's_order": {"agree": 5, "disagree": 0, "too_close_to_tell": 5}, "mean_difference": -0.2, "mean_absolute_difference_as_percent_of_the_mean_size": 5.3, "mean_absolute_difference_in_changes_between_members_as_percent_of_their_mean_size": 22.9}}}]}